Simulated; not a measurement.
{"material": "I4/mmm Mn₂Au(001) on Fm-3m MgO(100)", "family": "metals on semiconductors and insulators", "design": {"substrate": "MgO", "film": "Mn2Au", "fit": 1}, "method": "One abrupt interface between two stoichiometric slabs in vacuum, at 0 K, with the film strained to the substrate. Indices are on the axes of each space group's standard setting. Each crystal was relaxed beforehand in r²SCAN+rVV10 in VASP. The learned potential PET-MAD ranked its faces and endings, and with D3 chose the arrangement, and but for magnetic metals and some other magnets set the film's thinning and inner displacements and each slab's far face, which DFT holds as they are. r²SCAN+rVV10 in our DFT code (PAW, 480 eV, dipole correction) relaxed up to 6 Å on each side of the interface, and the same atoms of each slab alone, for up to three pairs of endings. The values are those of the pair with the highest work of separation less the cost of its two cuts, which is the potential's less what the bare slabs gain in DFT. Band edges are those of the unstrained bulk crystals in HSE06, plus any spin–orbit shift from r²SCAN in VASP, lined up by the atoms' potentials in each slab's middle, and followed to the interface along any field there.", "check_against_measurements": {"summary": "The barriers were compared with published measurements on 249 pairs, whatever face was measured and with a pair's two barriers related by its measured gap, and were 0.45 eV off for electrons and 0.53 for holes (root mean square), with the largest misses on wide gaps. Their differences between two substrates under one metal beat predicting none, though for electrons only narrowly without the gaps of over 5 eV, but those between two metals on one substrate didn't: they were 0.44 eV off against 0.38, though 70% of those measured at 0.2 eV or more had the right sign. The works were compared with those of 62 pairs, mostly from liquid drops on ceramics or glass and then raised by 28% (the median by which the solid metals' calculated surface energies exceed their liquids' measured surface tensions), and were 0.76 J/m² too high on average, most of all on nitrides, SiC and diamond, and their differences were worse than predicting none (1.04 against 0.54 J/m²). The dipole is unchecked. Where two metals' barriers were calculated to differ by 0.65 eV or more, the measured difference was typically a third of that, so a ranking of metals is the calculation's, and may not hold in real contacts. The 25 electron barriers that were calculated at 0.6 eV or less, with 1.5 eV or more for holes, were 0.5 eV too low on average. About a fifth of the library was added after this comparison: most of its magnets, ordered alloys and semimetals, every crystal of over 24 atoms, and those with Pr, Nd or a noble gas. Eleven electron barriers with those metals, seven of them Cr's, were then 0.77 eV off, or 0.43 without Cr on BN, which was 2.2 eV too low. Three more were stopped unfinished.", "properties": {"electron barrier": {"bar": "missed, with an error in a change of substrate of 0.63 eV, against a bar of 0.40 and 1.31 for predicting no change", "least_change_taken_as_resolved": "0.65 eV"}, "hole barrier": {"bar": "missed, with an error in a change of substrate of 0.80 eV, against a bar of 0.40 and 1.71 for predicting no change", "least_change_taken_as_resolved": "0.8 eV"}}, "failed": {"a barrier's change between two metals on one substrate": "an error of 0.44 eV, against a bar of 0.40 and 0.38 for predicting no change", "work of separation": "an error in a change of 1.04 J/m², against a bar of 0.45 and 0.54 for predicting no change"}}, "known_limit": "Against measurements of liquid metals on crystals with a gap, this method's works of separation did worse than predicting no change. They are those of ideal, clean faces, and can be many times the measured ones, above all on diamond, SiC and nitrides. Our DFT code often warns that a k-mesh, which is shifted off Γ, lacks the crystal's symmetry. For 107 bulk crystals with that warning, the HSE06 gaps were within 0.1 eV of VASP's. Its effect on the slabs is untested.", "warnings": ["r²SCAN often makes a magnetic metal's moments too large, as it may Mn₂Au's.", "Nothing tests how far the two crystals would react in time, or whether this interface could be grown. Other faces, endings or oxygen contents can give very different values."], "substrate": {"formula": "MgO", "space_group": "Fm-3m", "lattice_lengths_A": [4.185, 4.185, 4.185], "face": "(100)", "cells_in_the_ending": 1, "outer_planes_before_relaxing": "MgO, MgO at 2.1 Å", "on_the_relaxed_bare_face": "each element's outermost atom lies at a depth of 0.0 Å for O and 0.0 Å for Mg", "hse06_gap_eV": 6.69, "r2scan_rvv10_gap_without_spin_orbit_coupling_eV": 5.78, "spin_orbit_coupling_included": false, "bare_ionisation_energy_eV": 6.3, "bare_electron_affinity_eV": -0.39}, "film": {"formula": "Mn2Au", "space_group": "I4/mmm", "lattice_lengths_A": [3.306, 3.306, 8.453], "face": "(001)", "cells_in_the_ending": 1, "outer_planes_before_relaxing": "Au, Mn at 1.4 Å, Mn at 2.8 Å", "on_the_relaxed_bare_face": "each element's outermost atom lies at a depth of 0.0 Å for Au and 1.3 Å for Mn", "space_group_note": "The group is that without the spins. The cell was relaxed in a magnetic order of lower symmetry.", "note": "The lattice lengths are the unstrained crystal's, and the bare levels the strained film's.", "bare_work_function_eV": 4.63}, "fit": "4 cells of Mn₂Au(001) on 5 of MgO(100), with [100] along [01-3], in 43.8 Å² and 126 atoms; the film is strained by +0.1% and +0.1% in the plane and −0.1% along its normal", "values": {"electron_barrier_eV": 3.69, "hole_barrier_eV": 3.0, "work_of_separation_J_per_m2": 0.73, "shortest_distance_across_A": 2.84, "interface_dipole_eV": 1.34}, "standard_errors": {}, "definitions": {"electron_barrier_eV": "The substrate's conduction edge less the Fermi level.", "hole_barrier_eV": "The Fermi level less the substrate's valence edge.", "work_of_separation_J_per_m2": "The energy to part the interface into two relaxed slabs, with the film still strained.", "shortest_distance_across_A": "The shortest distance between an atom of the substrate and one of the film.", "interface_dipole_eV": "How far joining raises the film's levels against the substrate's, from where a common vacuum level puts them."}, "search": ["the learned potential PET-MAD, with D3's dispersion, relaxed 32 placings of 2 pairs of endings, and has a work of separation of 1.10 J/m² for this one", "MgO ends, before relaxing and in one cell of its face, in MgO, MgO at 2.1 Å", "Mn₂Au ends, before relaxing and in one cell of its face, in Au, Mn at 1.4 Å, Mn at 2.8 Å", "the potential has no spin, and was given V in place of Mn", "in the search, magnetic Mn₂Au kept its bulk's structure throughout"], "other_endings": ["in the same DFT with Mn₂Au ending in Mn, Mn at 1.4 Å, Au at 2.8 Å, which ranks 0.16 J/m² behind: electron barrier 2.96 eV, hole barrier 3.73 eV, dipole +1.40 eV and work of separation 0.58 J/m², with a bare work function of 3.96 eV for Mn₂Au and Mn–O nearest across (its joined cell's furthest atom, of O, moved 0.24 Å)"], "bonding": "shortest distance across 2.84 Å (Au–O, the film's atom first); contacts within 1.17 times their covalent radii and 0.7 Å of both atoms' shortest: Au–Mg 9.1 per nm² at 2.95–2.98 Å", "magnetism": ["bulk Mn₂Au is antiferromagnetic, with 4.0 µB on Mn, which came lowest from 8 collinear starts in VASP's r²SCAN before it was relaxed, by 216 meV for each magnetic atom; longer and non-collinear orders weren't tried, and the real crystal's may differ", "in our DFT code's spheres, which differ from VASP's, its magnetic atoms nearest the interface have 4.0 to 4.1 µB on Mn, against 4.1 µB on Mn at the bare face; inside the slab they have 4.0 µB on Mn", "Mn₂Au's cells are counted as magnetic ones, and its slab's moments needn't cancel", "with spins started as in the bulk, the joined cell has −0.3 µB, and its parts −0.5"], "moments_of_the_structures_atoms_bohr_magnetons": [-0.0, -0.0, 0.0, -0.0, 0.0, 0.0, 0.0, 0.0, -0.0, -0.0, -0.0, -0.0, -0.0, -0.0, -0.0, -0.0, -0.0, -0.0, 0.0, -0.0, 0.0, -0.0, 0.0, 0.0, 0.0, 0.0, -0.0, -0.0, -0.0, -0.0, -0.0, -0.0, -0.0, -0.0, -0.0, -0.01, 0.0, -0.0, 0.0, -0.0, 0.0, 0.0, 0.0, 0.0, -0.0, -0.0, -0.0, -0.0, -0.0, -0.0, -0.0, -0.0, -0.0, -0.0, 0.0, -0.0, 0.0, -0.0, 0.0, 0.0, 0.0, 0.0, -0.0, -0.0, -0.0, -0.0, -0.0, -0.0, -0.0, -0.0, -0.0, -0.01, -0.0, -0.0, -0.0, -0.0, 0.0, 0.0, 0.0, 0.0, -0.0, -0.0, -0.0, -0.0, -0.0, -0.0, -0.0, -0.0, -0.0, -0.0, -4.22, 4.01, 0.01, -3.94, 3.98, -0.0, -3.98, 4.04, 0.09, -4.22, 4.01, 0.01, -3.94, 3.98, 0.01, -3.97, 4.0, 0.1, -4.22, 4.01, 0.01, -3.94, 3.98, -0.01, -3.98, 4.12, 0.09, -4.22, 4.01, 0.01, -3.94, 3.98, -0.0, -3.97, 4.04, 0.1], "structure": {"cell_A": [[2.959, 5.918, 0.0], [-5.918, 2.959, 0.0], [0.0, 0.0, 44.8]], "symbols": "Mg O Mg O Mg O Mg O Mg O Mg O Mg O Mg O Mg O Mg O Mg O Mg O Mg O Mg O Mg O Mg O Mg O Mg O Mg O Mg O Mg O Mg O Mg O Mg O Mg O Mg O Mg O Mg O Mg O Mg O Mg O Mg O Mg O Mg O Mg O Mg O Mg O Mg O Mg O Mg O Mg O Mg O Mg O Mg O Mg O Mn Mn Au Mn Mn Au Mn Mn Au Mn Mn Au Mn Mn Au Mn Mn Au Mn Mn Au Mn Mn Au Mn Mn Au Mn Mn Au Mn Mn Au Mn Mn Au", "substrate_atoms": 90, "positions_from_the_learned_potential_A": [[-2.96, 2.96, 7.03], [-1.48, 4.44, 7.01], [-1.48, 4.44, 9.12], [-2.96, 2.96, 9.13], [-0.0, 5.92, 11.21], [-1.48, 4.44, 11.23], [-1.48, 4.44, 13.31], [-2.96, 5.92, 13.31], [-2.96, 2.96, 15.4], [-1.48, 4.44, 15.4], [-1.48, 4.44, 17.49], [-0.0, 2.96, 17.49], [-2.96, 2.96, 19.6], [-1.48, 4.44, 19.57], [-1.48, 4.44, 21.69], [-2.96, 2.96, 21.66], [-2.96, 2.94, 23.81], [-1.48, 4.44, 23.76], [-2.96, 5.92, 7.03], [-1.48, 7.4, 7.01], [-1.48, 7.4, 9.12], [-2.96, 5.92, 9.13], [-2.96, 2.96, 11.21], [-1.48, 7.4, 11.23], [-1.48, 7.4, 13.31], [-2.96, 8.88, 13.31], [-2.96, 5.92, 15.4], [-1.48, 7.4, 15.4], [-1.48, 7.4, 17.49], [-0.0, 5.92, 17.49], [-2.96, 5.92, 19.6], [-1.48, 7.4, 19.57], [-1.48, 7.39, 21.69], [-2.96, 5.92, 21.66], [-2.95, 5.92, 23.86], [-1.48, 7.4, 23.76], [2.96, 5.92, 7.03], [-4.44, 4.44, 7.01], [-4.44, 4.44, 9.12], [2.96, 5.92, 9.13], [-2.96, 5.92, 11.21], [-4.44, 4.44, 11.23], [-4.44, 4.44, 13.31], [0.0, 2.96, 13.31], [0.0, 0.0, 15.4], [-4.44, 4.44, 15.4], [-4.44, 4.44, 17.49], [-2.96, 2.96, 17.49], [-5.92, 2.96, 19.6], [-4.44, 4.44, 19.57], [-4.43, 4.44, 21.69], [-5.91, 2.96, 21.66], [-5.91, 2.98, 23.81], [-4.43, 4.44, 23.76], [-0.0, 2.96, 7.03], [1.48, 4.44, 7.01], [1.48, 4.44, 9.12], [-0.0, 2.96, 9.13], [2.96, 5.92, 11.21], [1.48, 4.44, 11.23], [1.48, 4.44, 13.31], [0.0, 5.92, 13.31], [0.0, 2.96, 15.4], [1.48, 4.44, 15.4], [1.48, 4.44, 17.49], [-2.96, 5.92, 17.49], [0.0, 2.96, 19.6], [1.48, 4.44, 19.57], [1.49, 4.44, 21.69], [0.0, 2.96, 21.66], [-0.01, 2.96, 23.81], [1.49, 4.44, 23.76], [-0.0, 5.92, 7.03], [-1.48, 1.48, 7.01], [-1.48, 1.48, 9.12], [-0.0, 5.92, 9.13], [-0.0, 2.96, 11.21], [-1.48, 1.48, 11.23], [-1.48, 1.48, 13.31], [-2.96, 2.96, 13.31], [0.0, 5.92, 15.4], [-1.48, 1.48, 15.4], [-1.48, 1.48, 17.49], [2.96, 5.92, 17.49], [0.0, 5.92, 19.6], [-1.48, 1.48, 19.57], [-1.48, 1.48, 21.69], [0.0, 5.92, 21.66], [0.02, 5.91, 23.81], [-1.47, 1.48, 23.74], [2.29, 5.17, 37.79], [-4.37, 2.95, 36.42], [2.29, 5.17, 34.99], [-4.37, 2.95, 33.56], [-2.15, 3.69, 32.19], [-4.37, 2.95, 30.77], [2.29, 5.17, 29.34], [-4.37, 2.95, 27.97], [2.29, 5.17, 26.54], [0.81, 2.21, 37.79], [-2.89, 5.91, 36.42], [0.81, 2.21, 34.99], [-2.89, 5.91, 33.56], [-0.67, 6.65, 32.19], [-2.89, 5.91, 30.77], [0.81, 2.21, 29.34], [-2.89, 5.91, 27.97], [0.81, 2.21, 26.54], [-0.67, 6.65, 37.79], [-1.41, 1.47, 36.42], [-0.67, 6.65, 34.99], [-1.41, 1.47, 33.56], [0.81, 2.21, 32.19], [-1.41, 1.47, 30.77], [-0.67, 6.65, 29.34], [-1.41, 1.47, 27.97], [-0.67, 6.65, 26.54], [-2.15, 3.69, 37.79], [0.07, 4.43, 36.42], [-2.15, 3.69, 34.99], [0.07, 4.43, 33.56], [2.29, 5.17, 32.19], [0.07, 4.43, 30.77], [-2.15, 3.69, 29.34], [0.07, 4.43, 27.97], [-2.15, 3.69, 26.54]], "relaxed_positions_A": [[-2.96, 2.96, 7.03], [-1.48, 4.44, 7.01], [-1.48, 4.44, 9.12], [-2.96, 2.96, 9.13], [-0.0, 5.92, 11.21], [-1.48, 4.44, 11.23], [-1.48, 4.44, 13.31], [-2.96, 5.92, 13.31], [-2.96, 2.96, 15.4], [-1.48, 4.44, 15.4], [-1.48, 4.44, 17.49], [0.0, 2.96, 17.49], [-2.96, 2.96, 19.6], [-1.48, 4.44, 19.6], [-1.49, 4.44, 21.71], [-2.97, 2.96, 21.71], [-2.97, 2.93, 23.81], [-1.49, 4.43, 23.84], [-2.96, 5.92, 7.03], [-1.48, 7.4, 7.01], [-1.48, 7.4, 9.12], [-2.96, 5.92, 9.13], [-2.96, 2.96, 11.21], [-1.48, 7.4, 11.23], [-1.48, 7.4, 13.31], [-2.96, 8.88, 13.31], [-2.96, 5.92, 15.4], [-1.48, 7.4, 15.4], [-1.48, 7.4, 17.49], [0.0, 5.92, 17.49], [-2.96, 5.92, 19.6], [-1.48, 7.4, 19.6], [-1.48, 7.39, 21.71], [-2.96, 5.92, 21.72], [-2.96, 5.92, 23.85], [-1.47, 7.39, 23.83], [2.96, 5.92, 7.03], [-4.44, 4.44, 7.01], [-4.44, 4.44, 9.12], [2.96, 5.92, 9.13], [-2.96, 5.92, 11.21], [-4.44, 4.44, 11.23], [-4.44, 4.44, 13.31], [0.0, 2.96, 13.31], [0.0, 0.0, 15.4], [-4.44, 4.44, 15.4], [-4.44, 4.44, 17.49], [-2.96, 2.96, 17.49], [-5.92, 2.96, 19.6], [-4.44, 4.44, 19.6], [-4.44, 4.45, 21.71], [-5.91, 2.96, 21.71], [-5.91, 2.98, 23.81], [-4.45, 4.45, 23.84], [-0.0, 2.96, 7.03], [1.48, 4.44, 7.01], [1.48, 4.44, 9.12], [-0.0, 2.96, 9.13], [2.96, 5.92, 11.21], [1.48, 4.44, 11.23], [1.48, 4.44, 13.31], [0.0, 5.92, 13.31], [0.0, 2.96, 15.4], [1.48, 4.44, 15.4], [1.48, 4.44, 17.49], [-2.96, 5.92, 17.49], [0.0, 2.96, 19.6], [1.48, 4.44, 19.6], [1.49, 4.44, 21.71], [0.0, 2.97, 21.71], [-0.02, 2.96, 23.81], [1.49, 4.44, 23.83], [-0.0, 5.92, 7.03], [-1.48, 1.48, 7.01], [-1.48, 1.48, 9.12], [-0.0, 5.92, 9.13], [-0.0, 2.96, 11.21], [-1.48, 1.48, 11.23], [-1.48, 1.48, 13.31], [-2.96, 2.96, 13.31], [0.0, 5.92, 15.4], [-1.48, 1.48, 15.4], [-1.48, 1.48, 17.49], [2.96, 5.92, 17.49], [0.0, 5.92, 19.6], [-1.48, 1.48, 19.6], [-1.48, 1.48, 21.7], [-0.0, 5.91, 21.71], [0.03, 5.91, 23.81], [-1.48, 1.48, 23.78], [2.29, 5.17, 37.72], [-4.37, 2.95, 36.35], [2.29, 5.17, 34.92], [-4.37, 2.95, 33.5], [-2.15, 3.69, 32.12], [-4.37, 2.95, 30.7], [2.29, 5.18, 29.29], [-4.37, 2.95, 27.87], [2.26, 5.1, 26.55], [0.81, 2.21, 37.72], [-2.89, 5.91, 36.35], [0.81, 2.21, 34.92], [-2.89, 5.91, 33.5], [-0.67, 6.65, 32.12], [-2.89, 5.91, 30.71], [0.8, 2.21, 29.29], [-2.89, 5.91, 27.94], [0.9, 2.18, 26.53], [-0.67, 6.65, 37.72], [-1.41, 1.47, 36.35], [-0.67, 6.65, 34.92], [-1.41, 1.47, 33.5], [0.81, 2.21, 32.12], [-1.41, 1.47, 30.69], [-0.66, 6.65, 29.29], [-1.41, 1.48, 27.79], [-0.75, 6.67, 26.55], [-2.15, 3.69, 37.72], [0.07, 4.43, 36.35], [-2.15, 3.69, 34.92], [0.07, 4.43, 33.5], [2.29, 5.17, 32.12], [0.07, 4.43, 30.7], [-2.15, 3.68, 29.29], [0.07, 4.42, 27.87], [-2.13, 3.78, 26.54]], "largest_force_eV_per_A": 0.055}, "run_times": ["structure search with the learned potential PET-MAD and D3 (126 atoms): 144 s on 16 vCPUs (AMD EPYC).", "r²SCAN+rVV10 potentials and edges of a bulk crystal in our DFT code (2 atoms): 6 s on 16 vCPUs (Intel Xeon).", "HSE06 band edges of a bulk crystal in our DFT code (2 atoms): 4 s on 16 vCPUs (AMD EPYC).", "r²SCAN+rVV10 relaxation of a slab in our DFT code, 5 runs (36 to 126 atoms): 67 to 3,857 s each on 16 vCPUs (AMD EPYC, Intel Xeon).", "r²SCAN+rVV10 single point of a slab in our DFT code, 2 runs (126 atoms): 577 to 605 s each on 60 vCPUs (Intel Xeon).", "r²SCAN+rVV10 single point of a slab in our DFT code, 3 runs (36 to 90 atoms): 45 to 257 s each on 16 vCPUs (AMD EPYC, Intel Xeon)."]}